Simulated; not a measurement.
{"formula": "Mn3PSe8", "space_group": "R-3m", "property": "magnetic ground state among collinear orders", "method": {"name": "r²SCAN+rVV10", "program": "dft", "known_error": "On insulators without a U in our tests, it told rightly whether a magnet has a net moment or is an antiferromagnet in 124 of 135, missed measured ordered moments by 0.4 μB on average, and gave an order to 9 of 22 that really have none. Its competing phases and elements may have used one too. Put on one zero, their energies agreed within 0.13 meV per atom in nine of ten, but about one magnetic run in fifty ended in another state."}, "notes": ["The moments are spins alone, and a site's is that within a sphere whose radius is about 0.4 of its atom's shortest bond.", "A label such as Se1 counts that element's sites, in the structure's order."], "caution": "Some of these results are doubtful; see the notes after them.", "values": {"magnetic_order": "antiferromagnetic", "kind_of_order_is_decided_in_this_method": true, "net_moment_μB_per_formula_unit": 0.0, "site_moments_μB": {"Mn": [3.08, -3.08], "P": [0.05, -0.05], "Se1": [0.12, -0.12], "Se2": [0.13, -0.13]}, "list_of_orders": [{"order": "the ground state's order (spins opposed in none of the Mn–Mn pairs at 3.53 Å and all at 6.31 Å)", "energy_meV_per_magnetic_atom": -5.6}, {"order": "parallel spins", "energy_meV_per_magnetic_atom": 0}, {"order": "spins opposed in 1/3 of the Mn–Mn pairs at 3.53 Å and 2/3 at 6.31 Å", "energy_meV_per_magnetic_atom": 39}, {"order": "spins opposed in 1/3 of the Mn–Mn pairs at 3.53 Å and 1/3 at 6.31 Å", "energy_meV_per_magnetic_atom": 39}]}, "structure": {"cell": {"a": 7.059, "c": 17.889}, "sites": [["Mn", "9d", 0.5, 0, 0.5], ["P", "3b", 0, 0, 0.5], ["Se", "6c", 0, 0, 0.2451], ["Se", "18h", 0.1665, 0.8335, 0.0894]], "relaxed_in": "r²SCAN+rVV10", "starting_structure": "a guess, made by putting other elements into another crystal's structure, and relaxing or resizing it with learned potentials"}, "ground_state": {"method": "r²SCAN+rVV10", "program": "dft", "energy_above_hull_meV_per_atom": 34}, "notes_on_the_results": {"notes": ["By their coarse meshes of k-points, the list's energies can be several meV off.", "Spins are parallel out to 6.11 Å, and opposed in all of the Mn–Mn pairs at 6.30 Å and in none at 7.06 Å. The spins form alternating (001) layers, 6.0 Å apart.", "This is the lowest state found from 13 collinear starts. The list's distances and energies, per Mn, are from rougher runs with fewer k-points, on the structure relaxed from parallel spins. With the two compared states relaxed and with the full k-points, this state lies 5.5 meV per Mn below parallel spins. The list leaves out further states, from +47 up.", "Calculated moments can open a gap as narrow as this crystal's in one that is really a metal, as r²SCAN's do in TaSe₂, though a real gap may also be wider."]}}